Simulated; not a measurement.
{"series": "Local modes of Al_Y–Hf_Y in bixbyite Y₂O₃, by charge", "what_changes": "the charge", "about": "These values are gathered from the members' own records, and the series may have further members that aren't given here. A pair of members is compared in the methods that have both. The methods disagree on it if two put it in opposite orders, each by more than any stated margin, and it's otherwise too close to tell if one is within that margin. Signs are counted likewise. A percentage is null where the mean size is within the margin. Agreement between methods doesn't show that they're right.", "quantities": [{"quantity": "the harmonic wavenumber of the highest local vibrational mode of the defect's light atoms and their neighbours, in cm⁻¹", "methods_and_checks": ["Plane-wave PAW DFT in VASP, by finite displacements, in cells of 64 to 224 sites. Each method relaxes the defect itself, on one fixed lattice. A mode counts as local only outside the host's phonon bands, so a defect with none may still vibrate faster than one whose mode lies in a gap between them. Another method's value is for the mode that is highest in r²SCAN, though it may not be that method's own highest. It's r²SCAN's value times their ratio, which may be from a smaller cell or fewer k-points. A small v is a vacancy. For modes of heavier atoms, r²SCAN passed a check against 45 measured lines in semiconductors, with none in an oxide. It found no mode for one. Its harmonic values of the rest were 2.0% off on average and 9% at worst, and its changes between defects in one host were 8% off, with the right sign in 269 of the 270 that were over 3%. HSE06 was about 2% off, and PBEsol and RPBE 3 to 4% too low."], "members": [{"member": "-1", "note": "In r²SCAN it lies 20% above the host's phonon bands. The light atom with the largest share is Al (27%), which is nearest to O at 1.76 Å and O at 1.79 Å.", "r²SCAN": 743.0, "HSE06": 735.0, "PBEsol": 695.0, "RPBE": 703.0}, {"member": "0", "note": "In r²SCAN it lies 12% above the host's phonon bands. The light atom with the largest share is Al (24%), which is nearest to O at 1.81 Å and O at 1.81 Å. The defect has another mode, which lies higher and above the bands, but has no value here.", "r²SCAN": 692.0, "HSE06": 688.0, "PBEsol": 656.0, "RPBE": 668.0}, {"member": "+1", "note": "In r²SCAN it lies 10% above the host's phonon bands. The light atom with the largest share is Al (26%), which is nearest to O at 1.81 Å and O at 1.82 Å. Its form may be metastable in r²SCAN. The defect has another mode, which lies higher and above the bands, but has no value here.", "r²SCAN": 678.0, "HSE06": 674.0, "PBEsol": 646.0, "RPBE": 654.0}], "agreement": {"margin": 10.0, "all methods": {"on_each_member's_sign": {"agree": 3, "disagree": 0}, "on_each_pair's_order": {"agree": 2, "disagree": 0, "too_close_to_tell": 1}}, "HSE06 against r²SCAN": {"on_each_member's_sign": {"agree": 3, "disagree": 0}, "on_each_pair's_order": {"agree": 3, "disagree": 0}, "mean_difference": -5.33, "mean_absolute_difference_as_percent_of_the_mean_size": 0.8, "mean_absolute_difference_in_changes_between_members_as_percent_of_their_mean_size": 6.2}, "PBEsol against r²SCAN": {"on_each_member's_sign": {"agree": 3, "disagree": 0}, "on_each_pair's_order": {"agree": 2, "disagree": 0, "too_close_to_tell": 1}, "mean_difference": -38.7, "mean_absolute_difference_as_percent_of_the_mean_size": 5.5, "mean_absolute_difference_in_changes_between_members_as_percent_of_their_mean_size": 24.6}, "RPBE against r²SCAN": {"on_each_member's_sign": {"agree": 3, "disagree": 0}, "on_each_pair's_order": {"agree": 3, "disagree": 0}, "mean_difference": -29.3, "mean_absolute_difference_as_percent_of_the_mean_size": 4.2, "mean_absolute_difference_in_changes_between_members_as_percent_of_their_mean_size": 24.6}}}]}